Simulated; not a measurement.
{"material": "P6₃/mmc Nb₂AlC(0001) on I-42m Cu₂ZnGeS₄(001)", "family": "metals on semiconductors and insulators", "design": {"substrate": "Cu2ZnGeS4", "film": "Nb2AlC", "fit": 1}, "method": "One abrupt interface between two stoichiometric slabs in vacuum, at 0 K, with the film strained to the substrate. Indices are on the axes of each space group's standard setting. Each crystal was relaxed beforehand in r²SCAN+rVV10 in VASP. The learned potential PET-MAD ranked its faces and endings, and with D3 chose the arrangement, and but for magnetic metals and some other magnets set the film's thinning and inner displacements and each slab's far face, which DFT holds as they are. r²SCAN+rVV10 in our DFT code (PAW, 480 eV, dipole correction) relaxed up to 6 Å on each side of the interface, and the same atoms of each slab alone, for up to three pairs of endings. The values are those of the pair with the highest work of separation less the cost of its two cuts, which is the potential's less what the bare slabs gain in DFT. Band edges are those of the unstrained bulk crystals in HSE06, plus any spin–orbit shift from r²SCAN in VASP, lined up by the atoms' potentials in each slab's middle, and followed to the interface along any field there.", "check_against_measurements": {"summary": "The barriers were compared with published measurements on 249 pairs, whatever face was measured and with a pair's two barriers related by its measured gap, and were 0.45 eV off for electrons and 0.53 for holes (root mean square), with the largest misses on wide gaps. Their differences between two substrates under one metal beat predicting none, though for electrons only narrowly without the gaps of over 5 eV, but those between two metals on one substrate didn't: they were 0.44 eV off against 0.38, though 70% of those measured at 0.2 eV or more had the right sign. The works were compared with those of 62 pairs, mostly from liquid drops on ceramics or glass and then raised by 28% (the median by which the solid metals' calculated surface energies exceed their liquids' measured surface tensions), and were 0.76 J/m² too high on average, most of all on nitrides, SiC and diamond, and their differences were worse than predicting none (1.04 against 0.54 J/m²). The dipole is unchecked. Where two metals' barriers were calculated to differ by 0.65 eV or more, the measured difference was typically a third of that, so a ranking of metals is the calculation's, and may not hold in real contacts. The 25 electron barriers that were calculated at 0.6 eV or less, with 1.5 eV or more for holes, were 0.5 eV too low on average. About a fifth of the library was added after this comparison: most of its magnets, ordered alloys and semimetals, every crystal of over 24 atoms, and those with Pr, Nd or a noble gas. Eleven electron barriers with those metals, seven of them Cr's, were then 0.77 eV off, or 0.43 without Cr on BN, which was 2.2 eV too low. Three more were stopped unfinished.", "properties": {"electron barrier": {"bar": "missed, with an error in a change of substrate of 0.63 eV, against a bar of 0.40 and 1.31 for predicting no change", "least_change_taken_as_resolved": "0.65 eV"}, "hole barrier": {"bar": "missed, with an error in a change of substrate of 0.80 eV, against a bar of 0.40 and 1.71 for predicting no change", "least_change_taken_as_resolved": "0.8 eV"}}, "failed": {"a barrier's change between two metals on one substrate": "an error of 0.44 eV, against a bar of 0.40 and 0.38 for predicting no change", "work of separation": "an error in a change of 1.04 J/m², against a bar of 0.45 and 0.54 for predicting no change"}}, "warnings": ["Nothing tests how far the two crystals would react in time, or whether this interface could be grown. Other faces, endings or oxygen contents can give very different values."], "caution": "Some of these results are doubtful; see the notes after them.", "substrate": {"formula": "Cu2ZnGeS4", "space_group": "I-42m", "lattice_lengths_A": [5.262, 5.262, 10.58], "face": "(001)", "cells_in_the_ending": 1, "outer_planes_before_relaxing": "Cu, S₂ at 1.3 Å, ZnGe at 2.6 Å (the cut goes through a plane of Cu₂, and leaves it partly filled, with Cu)", "on_the_relaxed_bare_face": "each element's outermost atom lies at a depth of 0.0 Å for Cu, 0.3 Å for S, 1.6 Å for Zn and 1.7 Å for Ge", "hse06_gap_eV": 1.66, "r2scan_rvv10_gap_without_spin_orbit_coupling_eV": 0.8, "spin_orbit_coupling_included": true, "bare_ionisation_energy_eV": 5.42, "bare_electron_affinity_eV": 3.75}, "film": {"formula": "Nb2AlC", "space_group": "P6_3/mmc", "lattice_lengths_A": [3.097, 3.097, 13.922], "face": "(0001)", "cells_in_the_ending": 1, "outer_planes_before_relaxing": "Nb, C at 1.3 Å, Nb at 2.5 Å", "on_the_relaxed_bare_face": "each element's outermost atom lies at a depth of 0.0 Å for Nb, 1.2 Å for C and 4.7 Å for Al", "note": "The lattice lengths are the unstrained crystal's, and the bare levels the strained film's.", "bare_work_function_eV": 4.81}, "fit": "10 cells of Nb₂AlC(0001) on 3 of Cu₂ZnGeS₄(001), with [1-100] along [100], in 83.1 Å² and 200 atoms; the film is strained by +2.0% and −1.9% in the plane and +0.1% along its normal", "values": {"electron_barrier_eV": 0.98, "hole_barrier_eV": 0.68, "work_of_separation_J_per_m2": 3.21, "shortest_distance_across_A": 2.45, "interface_dipole_eV": 0.07}, "standard_errors": {"electron_barrier_eV": 0.2, "hole_barrier_eV": 0.2, "interface_dipole_eV": 0.2}, "definitions": {"electron_barrier_eV": "The substrate's conduction edge less the Fermi level.", "hole_barrier_eV": "The Fermi level less the substrate's valence edge.", "work_of_separation_J_per_m2": "The energy to part the interface into two relaxed slabs, with the film still strained.", "shortest_distance_across_A": "The shortest distance between an atom of the substrate and one of the film.", "interface_dipole_eV": "How far joining raises the film's levels against the substrate's, from where a common vacuum level puts them.", "standard_errors": "Rough allowances for tied endings, a field in a slab, charge in r²SCAN's bands or a semimetal's gap on the k-mesh. They aren't statistical, and leave out the method's own error."}, "search": ["the learned potential PET-MAD, with D3's dispersion, relaxed 32 placings of 2 pairs of endings, and has a work of separation of 3.53 J/m² for this one", "Cu₂ZnGeS₄ ends, before relaxing and in one cell of its face, in Cu, S₂ at 1.3 Å, ZnGe at 2.6 Å (the cut goes through a plane of Cu₂, and leaves it partly filled, with Cu)", "Nb₂AlC ends, before relaxing and in one cell of its face, in Nb, C at 1.3 Å, Nb at 2.5 Å"], "other_endings": [], "bonding": "shortest distance across 2.45 Å (Nb–S, the film's atom first); contacts within 1.17 times their covalent radii and 0.7 Å of both atoms' shortest: Nb–S 21.7 per nm² at 2.45–2.62 Å, Nb–Cu 8.4 per nm² at 2.59–2.85 Å", "structure": {"cell_A": [[5.262, 0.0, 0.0], [0.0, 15.787, 0.0], [0.0, 0.0, 51.84]], "symbols": "Cu S S Zn Ge S S Cu Cu S S Zn Ge S S Cu Cu S S Zn Ge S S Cu Cu S S Zn Ge S S Cu Cu S S Zn Ge S S Cu Cu S S Zn Ge S S Cu Cu S S Zn Ge S S Cu Cu S S Zn Ge S S Cu Cu S S Zn Ge S S Cu Cu S S Zn Ge S S Cu Cu S S Zn Ge S S Cu Cu S S Zn Ge S S Cu Cu S S Zn Ge S S Cu Cu S S Zn Ge S S Cu Cu S S Zn Ge S S Cu Al Nb C Nb Al Nb C Nb Al Nb C Nb Al Nb C Nb Al Nb C Nb Al Nb C Nb Al Nb C Nb Al Nb C Nb Al Nb C Nb Al Nb C Nb Al Nb C Nb Al Nb C Nb Al Nb C Nb Al Nb C Nb Al Nb C Nb Al Nb C Nb Al Nb C Nb Al Nb C Nb Al Nb C Nb Al Nb C Nb", "substrate_atoms": 120, "positions_from_the_learned_potential_A": [[2.62, 0.0, 6.7], [1.22, 1.54, 6.95], [4.03, 3.74, 6.95], [5.26, 0.0, 8.29], [2.63, 2.63, 8.33], [1.36, 3.93, 9.68], [3.9, 1.35, 9.68], [0.0, 2.63, 10.96], [2.63, 0.0, 10.99], [3.99, 3.99, 12.28], [1.28, 1.28, 12.28], [2.63, 2.63, 13.63], [0.0, 0.0, 13.63], [3.99, 1.28, 14.97], [1.28, 3.99, 14.97], [2.63, 0.0, 16.27], [0.0, 2.63, 16.27], [1.36, 1.36, 17.57], [3.91, 3.91, 17.57], [0.0, 0.0, 18.92], [2.63, 2.63, 18.92], [1.36, 3.91, 20.26], [3.91, 1.36, 20.26], [0.0, 2.63, 21.56], [2.63, 0.0, 21.56], [3.99, 3.99, 22.86], [1.28, 1.28, 22.86], [2.63, 2.63, 24.21], [0.0, 0.0, 24.21], [3.99, 1.28, 25.55], [1.28, 3.99, 25.55], [2.67, 15.74, 26.9], [5.24, 2.69, 26.84], [1.27, 1.32, 28.09], [3.84, 3.83, 28.2], [4.78, 0.35, 29.27], [2.98, 2.07, 29.43], [2.07, 5.08, 31.71], [4.75, 3.36, 31.76], [3.7, 6.63, 31.31], [2.62, 5.27, 6.7], [1.22, 6.8, 6.95], [4.03, 9.0, 6.95], [5.26, 5.27, 8.29], [2.63, 7.9, 8.33], [1.36, 9.19, 9.68], [3.9, 6.61, 9.68], [0.0, 7.89, 10.96], [2.63, 5.27, 10.99], [3.99, 9.25, 12.28], [1.28, 6.54, 12.28], [2.63, 7.89, 13.63], [0.0, 5.26, 13.63], [3.99, 6.54, 14.97], [1.28, 9.25, 14.97], [2.63, 5.26, 16.27], [0.0, 7.89, 16.27], [1.36, 6.62, 17.57], [3.91, 9.17, 17.57], [0.0, 5.26, 18.92], [2.63, 7.89, 18.92], [1.36, 9.17, 20.26], [3.91, 6.62, 20.26], [0.0, 7.89, 21.56], [2.63, 5.26, 21.56], [3.99, 9.25, 22.86], [1.28, 6.54, 22.86], [2.63, 7.89, 24.21], [0.0, 5.26, 24.21], [3.99, 6.54, 25.55], [1.28, 9.25, 25.55], [2.65, 5.21, 26.88], [0.04, 7.87, 26.84], [1.35, 6.58, 28.14], [4.03, 9.22, 28.15], [4.64, 5.78, 29.19], [2.83, 7.73, 29.45], [0.27, 11.19, 31.68], [0.23, 8.0, 31.7], [2.4, 8.9, 31.43], [2.62, 10.53, 6.7], [1.22, 12.06, 6.95], [4.03, 14.26, 6.95], [5.26, 10.53, 8.29], [2.63, 13.16, 8.33], [1.36, 14.45, 9.68], [3.9, 11.87, 9.68], [0.0, 13.16, 10.96], [2.63, 10.53, 10.99], [3.99, 14.51, 12.28], [1.28, 11.8, 12.28], [2.63, 13.16, 13.63], [0.0, 10.52, 13.63], [3.99, 11.8, 14.97], [1.28, 14.51, 14.97], [2.63, 10.52, 16.27], [0.0, 13.16, 16.27], [1.36, 11.88, 17.57], [3.91, 14.43, 17.57], [0.0, 10.52, 18.92], [2.63, 13.16, 18.92], [1.36, 14.43, 20.26], [3.91, 11.88, 20.26], [0.0, 13.16, 21.56], [2.63, 10.52, 21.56], [3.99, 14.51, 22.86], [1.28, 11.8, 22.86], [2.63, 13.16, 24.21], [0.0, 10.52, 24.21], [3.99, 11.8, 25.55], [1.28, 14.51, 25.55], [2.67, 10.51, 26.85], [0.05, 13.08, 26.88], [1.46, 11.87, 28.22], [3.89, 14.3, 28.22], [0.06, 10.58, 29.44], [1.95, 13.83, 29.42], [4.85, 0.06, 31.71], [2.92, 12.97, 31.67], [1.94, 1.87, 31.54], [4.69, 6.54, 45.14], [3.82, 8.11, 42.93], [2.95, 6.53, 41.69], [4.71, 6.53, 40.44], [3.84, 8.11, 38.21], [4.72, 6.52, 35.97], [2.95, 6.55, 34.75], [3.84, 8.16, 33.58], [4.69, 9.69, 45.14], [3.82, 11.27, 42.93], [2.95, 9.69, 41.69], [4.71, 9.69, 40.44], [3.84, 11.27, 38.21], [4.68, 9.72, 36.0], [2.91, 9.72, 34.75], [3.77, 11.27, 33.41], [2.06, 8.11, 45.14], [1.19, 9.69, 42.93], [0.32, 8.11, 41.69], [2.08, 8.11, 40.44], [1.21, 9.69, 38.21], [2.07, 8.12, 36.0], [0.31, 8.13, 34.81], [1.11, 9.69, 33.51], [4.69, 12.85, 45.14], [3.82, 14.42, 42.93], [2.95, 12.85, 41.69], [4.71, 12.85, 40.44], [3.84, 14.43, 38.21], [4.68, 12.85, 35.96], [2.91, 12.82, 34.73], [3.81, 14.41, 33.47], [2.06, 11.27, 45.14], [1.19, 12.85, 42.93], [0.32, 11.27, 41.69], [2.08, 11.27, 40.44], [1.21, 12.85, 38.21], [2.05, 11.28, 35.98], [0.26, 11.28, 34.74], [1.19, 12.78, 33.43], [4.69, 0.22, 45.14], [3.82, 1.79, 42.93], [2.95, 0.22, 41.69], [4.71, 0.22, 40.44], [3.84, 1.8, 38.21], [4.72, 0.21, 35.97], [2.98, 0.19, 34.73], [3.85, 1.76, 33.42], [2.06, 14.43, 45.14], [1.19, 0.22, 42.93], [0.32, 14.43, 41.69], [2.08, 14.43, 40.44], [1.21, 0.22, 38.21], [2.07, 14.41, 35.96], [0.31, 14.39, 34.69], [1.18, 0.22, 33.56], [4.69, 3.38, 45.14], [3.82, 4.95, 42.93], [2.95, 3.38, 41.69], [4.71, 3.38, 40.44], [3.84, 4.96, 38.21], [4.75, 3.36, 35.95], [2.99, 3.37, 34.72], [3.82, 4.91, 33.52], [2.06, 1.8, 45.14], [1.19, 3.37, 42.93], [0.32, 1.8, 41.69], [2.08, 1.8, 40.44], [1.21, 3.38, 38.21], [2.12, 1.8, 35.94], [0.33, 1.78, 34.7], [1.2, 3.43, 33.51], [2.06, 4.96, 45.14], [1.19, 6.53, 42.93], [0.32, 4.95, 41.69], [2.08, 4.95, 40.44], [1.21, 6.54, 38.21], [2.11, 4.95, 35.97], [0.35, 4.98, 34.73], [1.23, 6.58, 33.48]], "relaxed_positions_A": [[2.62, 0.0, 6.7], [1.22, 1.54, 6.95], [4.03, 3.74, 6.95], [5.26, 0.0, 8.29], [2.63, 2.63, 8.33], [1.36, 3.93, 9.68], [3.9, 1.35, 9.68], [0.0, 2.63, 10.96], [2.63, 0.0, 10.99], [3.99, 3.99, 12.28], [1.28, 1.28, 12.28], [2.63, 2.63, 13.63], [0.0, 0.0, 13.63], [3.99, 1.28, 14.97], [1.28, 3.99, 14.97], [2.63, 0.0, 16.27], [0.0, 2.63, 16.27], [1.36, 1.36, 17.57], [3.91, 3.91, 17.57], [0.0, 0.0, 18.92], [2.63, 2.63, 18.92], [1.36, 3.91, 20.26], [3.91, 1.36, 20.26], [0.0, 2.63, 21.56], [2.63, 0.0, 21.56], [3.99, 3.99, 22.86], [1.28, 1.28, 22.86], [2.63, 2.63, 24.21], [0.0, 0.0, 24.21], [3.99, 1.28, 25.55], [1.28, 3.99, 25.55], [2.66, 15.74, 26.92], [5.22, 2.71, 26.85], [1.28, 1.34, 28.08], [3.84, 3.86, 28.22], [4.82, 0.32, 29.27], [3.0, 2.07, 29.44], [2.07, 5.08, 31.71], [4.75, 3.37, 31.75], [3.74, 6.61, 31.31], [2.62, 5.27, 6.7], [1.22, 6.8, 6.95], [4.03, 9.0, 6.95], [5.26, 5.27, 8.29], [2.63, 7.9, 8.33], [1.36, 9.19, 9.68], [3.9, 6.61, 9.68], [0.0, 7.89, 10.96], [2.63, 5.27, 10.99], [3.99, 9.25, 12.28], [1.28, 6.54, 12.28], [2.63, 7.89, 13.63], [0.0, 5.26, 13.63], [3.99, 6.54, 14.97], [1.28, 9.25, 14.97], [2.63, 5.26, 16.27], [0.0, 7.89, 16.27], [1.36, 6.62, 17.57], [3.91, 9.17, 17.57], [0.0, 5.26, 18.92], [2.63, 7.89, 18.92], [1.36, 9.17, 20.26], [3.91, 6.62, 20.26], [0.0, 7.89, 21.56], [2.63, 5.26, 21.56], [3.99, 9.25, 22.86], [1.28, 6.54, 22.86], [2.63, 7.89, 24.21], [0.0, 5.26, 24.21], [3.99, 6.54, 25.55], [1.28, 9.25, 25.55], [2.65, 5.2, 26.86], [0.05, 7.87, 26.82], [1.37, 6.6, 28.12], [4.02, 9.22, 28.13], [4.69, 5.81, 29.18], [2.86, 7.73, 29.43], [0.27, 11.21, 31.69], [0.24, 8.04, 31.68], [2.41, 8.88, 31.41], [2.62, 10.53, 6.7], [1.22, 12.06, 6.95], [4.03, 14.26, 6.95], [5.26, 10.53, 8.29], [2.63, 13.16, 8.33], [1.36, 14.45, 9.68], [3.9, 11.87, 9.68], [0.0, 13.16, 10.96], [2.63, 10.53, 10.99], [3.99, 14.51, 12.28], [1.28, 11.8, 12.28], [2.63, 13.16, 13.63], [0.0, 10.52, 13.63], [3.99, 11.8, 14.97], [1.28, 14.51, 14.97], [2.63, 10.52, 16.27], [0.0, 13.16, 16.27], [1.36, 11.88, 17.57], [3.91, 14.43, 17.57], [0.0, 10.52, 18.92], [2.63, 13.16, 18.92], [1.36, 14.43, 20.26], [3.91, 11.88, 20.26], [0.0, 13.16, 21.56], [2.63, 10.52, 21.56], [3.99, 14.51, 22.86], [1.28, 11.8, 22.86], [2.63, 13.16, 24.21], [0.0, 10.52, 24.21], [3.99, 11.8, 25.55], [1.28, 14.51, 25.55], [2.65, 10.51, 26.85], [0.07, 13.07, 26.88], [1.45, 11.86, 28.24], [3.89, 14.29, 28.21], [0.04, 10.57, 29.46], [1.94, 13.83, 29.42], [4.85, 0.1, 31.69], [2.91, 12.98, 31.66], [1.73, 1.84, 31.46], [4.7, 6.55, 45.16], [3.83, 8.12, 42.95], [2.96, 6.54, 41.71], [4.72, 6.54, 40.46], [3.85, 8.12, 38.22], [4.7, 6.53, 35.98], [2.94, 6.56, 34.74], [3.83, 8.17, 33.57], [4.7, 9.7, 45.16], [3.83, 11.28, 42.95], [2.96, 9.7, 41.71], [4.72, 9.7, 40.46], [3.85, 11.28, 38.22], [4.68, 9.73, 36.01], [2.91, 9.72, 34.74], [3.77, 11.26, 33.4], [2.07, 8.12, 45.16], [1.19, 9.7, 42.95], [0.32, 8.12, 41.71], [2.09, 8.12, 40.46], [1.22, 9.7, 38.22], [2.07, 8.12, 36.0], [0.29, 8.16, 34.81], [1.13, 9.7, 33.5], [4.7, 12.86, 45.16], [3.83, 14.43, 42.95], [2.96, 12.86, 41.71], [4.72, 12.86, 40.46], [3.85, 14.44, 38.22], [4.68, 12.86, 35.96], [2.91, 12.83, 34.73], [3.78, 14.43, 33.47], [2.07, 11.28, 45.16], [1.19, 12.86, 42.95], [0.32, 11.28, 41.71], [2.09, 11.28, 40.46], [1.22, 12.86, 38.22], [2.05, 11.28, 35.98], [0.27, 11.29, 34.73], [1.18, 12.83, 33.44], [4.7, 0.23, 45.16], [3.83, 1.8, 42.95], [2.96, 0.23, 41.71], [4.72, 0.23, 40.46], [3.85, 1.81, 38.22], [4.69, 0.23, 35.98], [2.94, 0.2, 34.73], [3.82, 1.78, 33.4], [2.07, 14.44, 45.16], [1.19, 0.23, 42.95], [0.32, 14.44, 41.71], [2.09, 14.44, 40.46], [1.22, 0.23, 38.22], [2.05, 14.43, 35.97], [0.29, 14.41, 34.7], [1.16, 0.23, 33.58], [4.7, 3.39, 45.16], [3.83, 4.96, 42.95], [2.96, 3.39, 41.71], [4.72, 3.39, 40.46], [3.85, 4.97, 38.22], [4.72, 3.38, 35.96], [2.97, 3.41, 34.74], [3.8, 4.93, 33.52], [2.07, 1.81, 45.16], [1.19, 3.38, 42.95], [0.32, 1.81, 41.71], [2.09, 1.81, 40.46], [1.22, 3.39, 38.22], [2.09, 1.81, 35.94], [0.31, 1.78, 34.72], [1.18, 3.43, 33.52], [2.07, 4.97, 45.16], [1.19, 6.54, 42.95], [0.32, 4.96, 41.71], [2.09, 4.96, 40.46], [1.22, 6.54, 38.22], [2.09, 4.96, 36.0], [0.33, 4.99, 34.74], [1.19, 6.58, 33.47]], "largest_force_eV_per_A": 0.073}, "notes_on_the_results": {"known_limit": "Against measurements of liquid metals on crystals with a gap, this method's works of separation did worse than predicting no change. They are those of ideal, clean faces, and can be many times the measured ones, above all on diamond, SiC and nitrides. Our DFT code often warns that a k-mesh, which is shifted off Γ, lacks the crystal's symmetry. For 107 bulk crystals with that warning, the HSE06 gaps were within 0.1 eV of VASP's. Its effect on the slabs is untested. ", "warnings": ["Cu₂ZnGeS₄'s bare levels, and so the dipole, are those of its partly filled plane, and may be far from a real surface's. So may the line-up, where the crystals hardly bond.", "The Fermi level has reached r²SCAN's own valence band, whose carriers hold it back, so the barriers are less sure. The edges are read just behind the relaxed atoms.", "The joined cell has rearranged, moving an atom of S in Cu₂ZnGeS₄ by 2.5 Å, and another search could end elsewhere.", "The crystals have begun to react or mix, and the values include that. These atoms have lost at least half of their shortest bonds to their own crystal, and are bonded to the other: 3 S of Cu₂ZnGeS₄ (from Ge to Nb), 1 Cu of Cu₂ZnGeS₄ (from S to Nb) and 1 S of Cu₂ZnGeS₄ (from Cu to Nb)."]}, "run_times": ["structure search with the learned potential PET-MAD and D3 (200 atoms): 501 s on 16 vCPUs (AMD EPYC).", "r²SCAN+rVV10 potentials and edges of a bulk crystal in our DFT code (8 atoms): 7 s on 16 vCPUs (AMD EPYC).", "HSE06 band edges of a bulk crystal in our DFT code (8 atoms): 18 s on 16 vCPUs (AMD EPYC).", "r²SCAN+rVV10 relaxation of a slab in our DFT code, 3 runs (80 to 200 atoms): 83 to 1,450 s each on 16 vCPUs (AMD EPYC).", "r²SCAN+rVV10 single point of a slab in our DFT code (200 atoms): 200 s on 60 vCPUs (AMD EPYC).", "r²SCAN+rVV10 single point of a slab in our DFT code, 2 runs (80 to 120 atoms): 62 to 298 s each on 16 vCPUs (AMD EPYC, Intel Xeon)."]}